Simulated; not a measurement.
{"series": "Local modes of S_N–H_i(0) across hosts", "what_changes": "the host", "about": "These values are gathered from the members' own records, and the series may have further members that aren't given here. A pair of members is compared in the methods that have both. The methods disagree on it if two put it in opposite orders, each by more than any stated margin, and it's otherwise too close to tell if one is within that margin. Signs are counted likewise. A percentage is null where the mean size is within the margin. Agreement between methods doesn't show that they're right.", "quantities": [{"quantity": "the harmonic wavenumber of the highest local vibrational mode of the defect's light atoms and their neighbours, in cm⁻¹", "methods_and_checks": ["Plane-wave PAW DFT in VASP, by finite displacements, in cells of 64 to 224 sites. Each method relaxes the defect itself, on one fixed lattice. A mode counts as local only outside the host's phonon bands, so a defect with none may still vibrate faster than one whose mode lies in a gap between them. Another method's value is for the mode that is highest in r²SCAN, though it may not be that method's own highest. It's r²SCAN's value times their ratio, which may be from a smaller cell or fewer k-points. A small v is a vacancy. For modes of H, r²SCAN passed a check against 43 measured lines, mostly stretches, in Si, Ge, III–V and II–VI compounds and oxides. Taking the anharmonic fundamental where one is given, it was 3.3% off on average and 12% at worst, and its changes between defects in one host were 15% off, with the right sign in all 61 that were over 3%. Ten of those stretches have only a harmonic value, which was 5% too high on average. With the same anharmonic shifts, HSE06 was about 4% off (mostly too high), PBEsol 6% (mostly too low) and RPBE 3%."], "members": [{"member": "cubic BN", "note": "In r²SCAN it lies 123% above the host's phonon bands. The light atom with the largest share is H (95%), which is nearest to B at 1.14 Å.", "r²SCAN": 2923.0, "HSE06": 2973.0, "PBEsol": 2786.0, "RPBE": 2837.0}, {"member": "wurtzite GaN", "note": "In r²SCAN it lies 154% above the host's phonon bands. The light atom with the largest share is H (98%), which is nearest to Ga at 1.62 Å and Ga at 1.89 Å.", "r²SCAN": 1884.0, "HSE06": 1881.0, "PBEsol": 1802.0, "RPBE": 1810.0}], "agreement": {"margin": 10.0, "all methods": {"on_each_member's_sign": {"agree": 2, "disagree": 0}, "on_each_pair's_order": {"agree": 1, "disagree": 0}}, "HSE06 against r²SCAN": {"on_each_member's_sign": {"agree": 2, "disagree": 0}, "on_each_pair's_order": {"agree": 1, "disagree": 0}, "mean_difference": 23.5, "mean_absolute_difference_as_percent_of_the_mean_size": 1.1, "mean_absolute_difference_in_changes_between_members_as_percent_of_their_mean_size": 5.1}, "PBEsol against r²SCAN": {"on_each_member's_sign": {"agree": 2, "disagree": 0}, "on_each_pair's_order": {"agree": 1, "disagree": 0}, "mean_difference": -110.0, "mean_absolute_difference_as_percent_of_the_mean_size": 4.6, "mean_absolute_difference_in_changes_between_members_as_percent_of_their_mean_size": 5.3}, "RPBE against r²SCAN": {"on_each_member's_sign": {"agree": 2, "disagree": 0}, "on_each_pair's_order": {"agree": 1, "disagree": 0}, "mean_difference": -80.0, "mean_absolute_difference_as_percent_of_the_mean_size": 3.3, "mean_absolute_difference_in_changes_between_members_as_percent_of_their_mean_size": 1.2}}}]}